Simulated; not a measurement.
{"material": "I4/mcm Mo₅Si₃(110) on Pbcn AlTaO₄(010)", "family": "metals on semiconductors and insulators", "design": {"substrate": "AlTaO4", "film": "Mo5Si3", "fit": 1}, "method": "One abrupt interface between two stoichiometric slabs in vacuum, at 0 K, with the film strained to the substrate. Indices are on the axes of each space group's standard setting. Each crystal was relaxed beforehand in r²SCAN+rVV10 in VASP. The learned potential PET-MAD ranked its faces and endings, and with D3 chose the arrangement, and but for magnetic metals and some other magnets set the film's thinning and inner displacements and each slab's far face, which DFT holds as they are. r²SCAN+rVV10 in our DFT code (PAW, 480 eV, dipole correction) relaxed up to 6 Å on each side of the interface, and the same atoms of each slab alone, for up to three pairs of endings. The values are those of the pair with the highest work of separation less the cost of its two cuts, which is the potential's less what the bare slabs gain in DFT. Band edges are those of the unstrained bulk crystals in HSE06, plus any spin–orbit shift from r²SCAN in VASP, lined up by the atoms' potentials in each slab's middle, and followed to the interface along any field there.", "check_against_measurements": {"summary": "The barriers were compared with published measurements on 249 pairs, whatever face was measured and with a pair's two barriers related by its measured gap, and were 0.45 eV off for electrons and 0.53 for holes (root mean square), with the largest misses on wide gaps. Their differences between two substrates under one metal beat predicting none, though for electrons only narrowly without the gaps of over 5 eV, but those between two metals on one substrate didn't: they were 0.44 eV off against 0.38, though 70% of those measured at 0.2 eV or more had the right sign. The works were compared with those of 62 pairs, mostly from liquid drops on ceramics or glass and then raised by 28% (the median by which the solid metals' calculated surface energies exceed their liquids' measured surface tensions), and were 0.76 J/m² too high on average, most of all on nitrides, SiC and diamond, and their differences were worse than predicting none (1.04 against 0.54 J/m²). The dipole is unchecked. Where two metals' barriers were calculated to differ by 0.65 eV or more, the measured difference was typically a third of that, so a ranking of metals is the calculation's, and may not hold in real contacts. The 25 electron barriers that were calculated at 0.6 eV or less, with 1.5 eV or more for holes, were 0.5 eV too low on average. About a fifth of the library was added after this comparison: most of its magnets, ordered alloys and semimetals, every crystal of over 24 atoms, and those with Pr, Nd or a noble gas. Eleven electron barriers with those metals, seven of them Cr's, were then 0.77 eV off, or 0.43 without Cr on BN, which was 2.2 eV too low. Three more were stopped unfinished.", "properties": {"electron barrier": {"bar": "missed, with an error in a change of substrate of 0.63 eV, against a bar of 0.40 and 1.31 for predicting no change", "least_change_taken_as_resolved": "0.65 eV"}, "hole barrier": {"bar": "missed, with an error in a change of substrate of 0.80 eV, against a bar of 0.40 and 1.71 for predicting no change", "least_change_taken_as_resolved": "0.8 eV"}}, "failed": {"a barrier's change between two metals on one substrate": "an error of 0.44 eV, against a bar of 0.40 and 0.38 for predicting no change", "work of separation": "an error in a change of 1.04 J/m², against a bar of 0.45 and 0.54 for predicting no change"}}, "known_limit": "Against measurements of liquid metals on crystals with a gap, this method's works of separation did worse than predicting no change. They are those of ideal, clean faces, and can be many times the measured ones, above all on diamond, SiC and nitrides.", "warnings": ["Nothing tests how far the two crystals would react in time, or whether this interface could be grown. Other faces, endings or oxygen contents can give very different values."], "substrate": {"formula": "AlTaO4", "space_group": "Pbcn", "lattice_lengths_A": [4.462, 11.259, 4.749], "face": "(010)", "cells_in_the_ending": 1, "outer_planes_before_relaxing": "AlO₂, TaO₂ at 1.4 Å, TaO₂ at 2.9 Å", "on_the_relaxed_bare_face": "each element's outermost atom lies at a depth of 0.0 Å for O, 0.4 Å for Al and 1.2 Å for Ta", "hse06_gap_eV": 4.98, "r2scan_rvv10_gap_without_spin_orbit_coupling_eV": 3.94, "spin_orbit_coupling_included": true, "bare_ionisation_energy_eV": 7.74, "bare_electron_affinity_eV": 2.75}, "film": {"formula": "Mo5Si3", "space_group": "I4/mcm", "lattice_lengths_A": [9.634, 9.634, 4.892], "face": "(110)", "cells_in_the_ending": 1, "outer_planes_before_relaxing": "Mo₂Si, Mo₂ at 1.0 Å, Mo₂Si₂ at 2.4 Å", "on_the_relaxed_bare_face": "each element's outermost atom lies at a depth of 0.0 Å for Si and 0.3 Å for Mo", "note": "The lattice lengths are the unstrained crystal's, and the bare levels the strained film's.", "bare_work_function_eV": 4.69}, "fit": "2 cells of Mo₅Si₃(110) on 3 of AlTaO₄(010), with [001] along [001], in 63.6 Å² and 208 atoms; the film is strained by −1.7% and −2.9% in the plane and +1.8% along its normal", "values": {"electron_barrier_eV": 0.66, "hole_barrier_eV": 4.32, "work_of_separation_J_per_m2": 1.6, "shortest_distance_across_A": 1.93, "interface_dipole_eV": 1.27}, "standard_errors": {}, "definitions": {"electron_barrier_eV": "The substrate's conduction edge less the Fermi level.", "hole_barrier_eV": "The Fermi level less the substrate's valence edge.", "work_of_separation_J_per_m2": "The energy to part the interface into two relaxed slabs, with the film still strained.", "shortest_distance_across_A": "The shortest distance between an atom of the substrate and one of the film.", "interface_dipole_eV": "How far joining raises the film's levels against the substrate's, from where a common vacuum level puts them."}, "search": ["the learned potential PET-MAD, with D3's dispersion, relaxed 48 placings of 3 pairs of endings, and has a work of separation of 1.91 J/m² for this one", "AlTaO₄ ends, before relaxing and in one cell of its face, in AlO₂, TaO₂ at 1.4 Å, TaO₂ at 2.9 Å", "Mo₅Si₃ ends, before relaxing and in one cell of its face, in Mo₂Si, Mo₂ at 1.0 Å, Mo₂Si₂ at 2.4 Å"], "other_endings": ["in the same DFT with Mo₅Si₃ ending in Si, Mo₂Si at 1.0 Å, Mo₂ at 2.0 Å (the cut goes through a plane of Si₂, and leaves it partly filled, with Si), which ranks 0.57 J/m² behind: electron barrier 0.98 eV, hole barrier 4.00 eV, dipole +1.21 eV and work of separation 1.13 J/m², with a bare work function of 4.95 eV for Mo₅Si₃ and Si–O nearest across (its joined cell's furthest atom, of O, moved 0.26 Å)", "in the same DFT with Mo₅Si₃ ending in Si₂, Mo₂Si at 1.0 Å, Mo₂ at 2.0 Å, which ranks 0.73 J/m² behind: electron barrier 1.08 eV, hole barrier 3.91 eV, dipole +1.01 eV and work of separation 0.88 J/m², with a bare work function of 4.84 eV for Mo₅Si₃ and Si–O nearest across (its joined cell's furthest atom, of O, moved 0.34 Å)"], "bonding": "shortest distance across 1.93 Å (Si–O, the film's atom first); contacts within 1.17 times their covalent radii and 0.7 Å of both atoms' shortest: Si–O 3.1 per nm² at 1.93–1.94 Å, Mo–O 6.3 per nm² at 2.14–2.28 Å, Mo–Al 3.1 per nm² at 2.61 Å", "structure": {"cell_A": [[0.0, 4.749, 0.0], [-13.388, 0.0, 0.0], [0.0, 0.0, 50.4]], "symbols": "O O Al Ta O O O O Ta Al O O O O Al Ta O O O O Ta Al O O O O Al Ta O O O O Ta Al O O O O Al Ta O O O O Ta Al O O O O Al Ta O O O O Ta Al O O O O Al Ta O O O O Ta Al O O O O Al Ta O O O O Ta Al O O O O Al Ta O O O O Ta Al O O O O Al Ta O O O O Ta Al O O O O Al Ta O O O O Ta Al O O O O Al Ta O O O O Ta Al O O O O Al Ta O O O O Ta Al O O Si Si Mo Mo Si Mo Mo Mo Mo Si Si Mo Mo Si Mo Mo Si Si Mo Mo Si Mo Mo Mo Mo Si Si Mo Mo Si Mo Mo Si Si Mo Mo Si Mo Mo Mo Mo Si Si Mo Mo Si Mo Mo Si Si Mo Mo Si Mo Mo Mo Mo Si Si Mo Mo Si Mo Mo", "substrate_atoms": 144, "positions_from_the_learned_potential_A": [[-7.74, 4.62, 7.17], [-5.64, 2.5, 7.17], [-8.92, 1.19, 7.53], [-6.69, 3.56, 8.35], [-7.96, 2.09, 8.71], [-5.43, 0.29, 8.71], [-7.69, 4.4, 10.09], [-5.7, 2.72, 10.09], [-8.93, 1.19, 10.39], [-6.69, 3.56, 11.46], [-7.74, 2.02, 11.6], [-5.65, 0.36, 11.6], [-5.66, 2.74, 12.88], [-7.73, 4.39, 12.88], [-6.69, 1.19, 12.96], [-8.93, 3.56, 14.13], [-5.68, 0.39, 14.34], [-7.7, 1.99, 14.34], [-5.47, 2.76, 15.76], [-7.91, 4.36, 15.76], [-6.69, 1.19, 15.97], [-8.93, 3.56, 17.13], [-5.5, 0.36, 17.22], [-7.89, 2.01, 17.22], [-7.89, 4.39, 18.51], [-5.5, 2.74, 18.51], [-8.93, 1.19, 18.59], [-6.69, 3.56, 19.76], [-7.91, 1.99, 19.97], [-5.47, 0.39, 19.97], [-7.7, 4.36, 21.39], [-5.68, 2.76, 21.39], [-8.93, 1.19, 21.6], [-6.69, 3.56, 22.76], [-7.73, 2.01, 22.85], [-5.66, 0.36, 22.85], [-5.65, 2.75, 24.19], [-7.73, 4.39, 24.15], [-6.7, 1.19, 24.19], [-8.95, 3.59, 25.35], [-5.68, 0.38, 25.62], [-7.68, 2.01, 25.62], [-5.37, 2.68, 27.14], [-7.96, 4.41, 26.99], [-6.68, 1.19, 27.18], [-8.91, 3.59, 28.27], [-5.77, 0.16, 28.55], [-7.75, 2.15, 28.49], [-3.28, 4.62, 7.17], [-1.18, 2.5, 7.17], [-4.46, 1.19, 7.53], [-2.23, 3.56, 8.35], [-3.5, 2.09, 8.71], [-0.96, 0.29, 8.71], [-3.22, 4.4, 10.09], [-1.24, 2.72, 10.09], [-4.46, 1.19, 10.39], [-2.23, 3.56, 11.46], [-3.27, 2.02, 11.6], [-1.19, 0.36, 11.6], [-1.19, 2.74, 12.88], [-3.27, 4.39, 12.88], [-2.23, 1.19, 12.96], [-4.46, 3.56, 14.13], [-1.22, 0.39, 14.34], [-3.24, 1.99, 14.34], [-1.01, 2.76, 15.76], [-3.45, 4.36, 15.76], [-2.23, 1.19, 15.97], [-4.46, 3.56, 17.13], [-1.04, 0.36, 17.22], [-3.42, 2.01, 17.22], [-3.42, 4.39, 18.51], [-1.04, 2.74, 18.51], [-4.46, 1.19, 18.59], [-2.23, 3.56, 19.76], [-3.45, 1.99, 19.97], [-1.01, 0.39, 19.97], [-3.24, 4.36, 21.39], [-1.22, 2.76, 21.39], [-4.46, 1.19, 21.6], [-2.23, 3.56, 22.76], [-3.27, 2.01, 22.85], [-1.19, 0.36, 22.85], [-1.2, 2.74, 24.15], [-3.28, 4.38, 24.19], [-2.23, 1.18, 24.19], [-4.46, 3.56, 25.41], [-1.24, 0.37, 25.62], [-3.24, 2.0, 25.62], [-0.96, 2.72, 26.99], [-3.56, 4.45, 27.14], [-2.24, 1.19, 27.18], [-4.46, 3.56, 28.51], [-1.17, 0.23, 28.49], [-3.15, 2.22, 28.55], [-12.21, 4.62, 7.17], [-10.1, 2.5, 7.17], [-13.39, 1.19, 7.53], [-11.16, 3.56, 8.35], [-12.42, 2.09, 8.71], [-9.89, 0.29, 8.71], [-12.15, 4.4, 10.09], [-10.16, 2.72, 10.09], [-0.0, 1.19, 10.39], [-11.16, 3.56, 11.46], [-12.2, 2.02, 11.6], [-10.11, 0.36, 11.6], [-10.12, 2.74, 12.88], [-12.19, 4.39, 12.88], [-11.16, 1.19, 12.96], [0.0, 3.56, 14.13], [-10.15, 0.39, 14.34], [-12.17, 1.99, 14.34], [-9.94, 2.76, 15.76], [-12.38, 4.36, 15.76], [-11.16, 1.19, 15.97], [0.0, 3.56, 17.13], [-9.96, 0.36, 17.22], [-12.35, 2.01, 17.22], [-12.35, 4.39, 18.51], [-9.96, 2.74, 18.51], [0.0, 1.19, 18.59], [-11.16, 3.56, 19.76], [-12.38, 1.99, 19.97], [-9.94, 0.39, 19.97], [-12.17, 4.36, 21.39], [-10.15, 2.76, 21.39], [0.0, 1.19, 21.6], [-11.16, 3.56, 22.76], [-12.19, 2.01, 22.85], [-10.12, 0.36, 22.85], [-10.12, 2.73, 24.15], [-12.19, 4.39, 24.15], [-11.16, 1.19, 24.21], [-13.37, 3.54, 25.35], [-10.16, 0.38, 25.63], [-12.15, 2.0, 25.63], [-9.91, 2.72, 27.04], [-12.4, 4.41, 27.05], [-11.16, 1.19, 27.32], [-0.01, 3.54, 28.27], [-10.08, 0.26, 28.58], [-12.23, 2.12, 28.58], [-4.46, 1.18, 43.22], [-4.47, 3.56, 43.23], [-6.48, 2.36, 42.14], [-9.14, 2.37, 42.13], [-7.82, 4.74, 42.18], [-10.16, 4.74, 41.16], [-5.48, 4.74, 41.16], [-7.82, 3.56, 39.74], [-7.82, 1.18, 39.74], [-5.54, 2.37, 39.75], [-10.09, 2.37, 39.75], [-5.45, 4.74, 38.35], [-10.18, 4.74, 38.35], [-7.82, 4.74, 37.44], [-9.14, 2.37, 37.32], [-6.49, 2.37, 37.32], [-4.47, 3.56, 36.29], [-4.47, 1.18, 36.29], [-6.49, 0.0, 35.28], [-9.13, 0.0, 35.28], [-7.81, 2.37, 35.18], [-10.18, 2.38, 34.22], [-5.45, 2.37, 34.21], [-7.8, 1.2, 32.84], [-7.8, 3.55, 32.88], [-5.54, 0.02, 32.86], [-10.07, 0.03, 32.89], [-5.49, 2.42, 31.43], [-10.14, 2.44, 31.5], [-7.81, 2.39, 30.35], [-9.16, 0.01, 30.58], [-6.46, 4.73, 30.51], [-11.16, 3.56, 43.22], [-11.16, 1.18, 43.23], [-13.18, 4.74, 42.14], [-2.45, 4.74, 42.13], [-1.12, 2.37, 42.18], [-3.46, 2.37, 41.16], [-12.17, 2.37, 41.16], [-1.12, 1.18, 39.74], [-1.12, 3.55, 39.74], [-12.24, 4.74, 39.75], [-3.4, 4.74, 39.75], [-12.15, 2.37, 38.35], [-3.49, 2.37, 38.35], [-1.12, 2.37, 37.44], [-2.45, 4.74, 37.32], [-13.19, 4.74, 37.32], [-11.16, 1.19, 36.29], [-11.16, 3.56, 36.29], [-13.19, 2.37, 35.28], [-2.44, 2.37, 35.28], [-1.13, 0.0, 35.18], [-3.49, 4.74, 34.21], [-12.15, 4.74, 34.22], [-1.14, 3.57, 32.88], [-1.13, 1.16, 32.84], [-12.25, 2.34, 32.89], [-3.39, 2.35, 32.86], [-12.18, 4.68, 31.5], [-3.44, 4.71, 31.43], [-1.12, 4.72, 30.35], [-2.48, 2.39, 30.51], [-13.17, 2.36, 30.58]], "relaxed_positions_A": [[-7.74, 4.62, 7.17], [-5.64, 2.5, 7.17], [-8.92, 1.19, 7.53], [-6.69, 3.56, 8.35], [-7.96, 2.09, 8.71], [-5.43, 0.29, 8.71], [-7.69, 4.4, 10.09], [-5.7, 2.72, 10.09], [-8.93, 1.19, 10.39], [-6.69, 3.56, 11.46], [-7.74, 2.02, 11.6], [-5.65, 0.36, 11.6], [-5.66, 2.74, 12.88], [-7.73, 4.39, 12.88], [-6.69, 1.19, 12.96], [-8.93, 3.56, 14.13], [-5.68, 0.39, 14.34], [-7.7, 1.99, 14.34], [-5.47, 2.76, 15.76], [-7.91, 4.36, 15.76], [-6.69, 1.19, 15.97], [-8.93, 3.56, 17.13], [-5.5, 0.36, 17.22], [-7.89, 2.01, 17.22], [-7.89, 4.39, 18.51], [-5.5, 2.74, 18.51], [-8.93, 1.19, 18.59], [-6.69, 3.56, 19.76], [-7.91, 1.99, 19.97], [-5.47, 0.39, 19.97], [-7.7, 4.36, 21.39], [-5.68, 2.76, 21.39], [-8.93, 1.19, 21.6], [-6.69, 3.56, 22.76], [-7.73, 2.01, 22.85], [-5.66, 0.36, 22.85], [-5.64, 2.75, 24.17], [-7.73, 4.39, 24.13], [-6.7, 1.2, 24.22], [-8.94, 3.58, 25.36], [-5.69, 0.39, 25.6], [-7.69, 2.02, 25.6], [-5.37, 2.69, 27.12], [-7.97, 4.43, 26.97], [-6.68, 1.19, 27.21], [-8.91, 3.61, 28.28], [-5.76, 0.2, 28.55], [-7.75, 2.19, 28.44], [-3.28, 4.62, 7.17], [-1.18, 2.5, 7.17], [-4.46, 1.19, 7.53], [-2.23, 3.56, 8.35], [-3.5, 2.09, 8.71], [-0.96, 0.29, 8.71], [-3.22, 4.4, 10.09], [-1.24, 2.72, 10.09], [-4.46, 1.19, 10.39], [-2.23, 3.56, 11.46], [-3.27, 2.02, 11.6], [-1.19, 0.36, 11.6], [-1.19, 2.74, 12.88], [-3.27, 4.39, 12.88], [-2.23, 1.19, 12.96], [-4.46, 3.56, 14.13], [-1.22, 0.39, 14.34], [-3.24, 1.99, 14.34], [-1.01, 2.76, 15.76], [-3.45, 4.36, 15.76], [-2.23, 1.19, 15.97], [-4.46, 3.56, 17.13], [-1.04, 0.36, 17.22], [-3.42, 2.01, 17.22], [-3.42, 4.39, 18.51], [-1.04, 2.74, 18.51], [-4.46, 1.19, 18.59], [-2.23, 3.56, 19.76], [-3.45, 1.99, 19.97], [-1.01, 0.39, 19.97], [-3.24, 4.36, 21.39], [-1.22, 2.76, 21.39], [-4.46, 1.19, 21.6], [-2.23, 3.56, 22.76], [-3.27, 2.01, 22.85], [-1.19, 0.36, 22.85], [-1.19, 2.73, 24.13], [-3.28, 4.37, 24.17], [-2.23, 1.18, 24.22], [-4.46, 3.56, 25.44], [-1.23, 0.36, 25.6], [-3.24, 1.99, 25.6], [-0.95, 2.69, 26.97], [-3.56, 4.43, 27.12], [-2.25, 1.19, 27.2], [-4.46, 3.56, 28.54], [-1.18, 0.19, 28.44], [-3.17, 2.17, 28.54], [-12.21, 4.62, 7.17], [-10.1, 2.5, 7.17], [-13.39, 1.19, 7.53], [-11.16, 3.56, 8.35], [-12.42, 2.09, 8.71], [-9.89, 0.29, 8.71], [-12.15, 4.4, 10.09], [-10.16, 2.72, 10.09], [-0.0, 1.19, 10.39], [-11.16, 3.56, 11.46], [-12.2, 2.02, 11.6], [-10.11, 0.36, 11.6], [-10.12, 2.74, 12.88], [-12.19, 4.39, 12.88], [-11.16, 1.19, 12.96], [0.0, 3.56, 14.13], [-10.15, 0.39, 14.34], [-12.17, 1.99, 14.34], [-9.94, 2.76, 15.76], [-12.38, 4.36, 15.76], [-11.16, 1.19, 15.97], [0.0, 3.56, 17.13], [-9.96, 0.36, 17.22], [-12.35, 2.01, 17.22], [-12.35, 4.39, 18.51], [-9.96, 2.74, 18.51], [0.0, 1.19, 18.59], [-11.16, 3.56, 19.76], [-12.38, 1.99, 19.97], [-9.94, 0.39, 19.97], [-12.17, 4.36, 21.39], [-10.15, 2.76, 21.39], [0.0, 1.19, 21.6], [-11.16, 3.56, 22.76], [-12.19, 2.01, 22.85], [-10.12, 0.36, 22.85], [-10.12, 2.73, 24.13], [-12.19, 4.39, 24.13], [-11.16, 1.19, 24.25], [-13.37, 3.54, 25.36], [-10.16, 0.38, 25.61], [-12.16, 2.0, 25.61], [-9.91, 2.73, 27.03], [-12.41, 4.39, 27.03], [-11.16, 1.19, 27.33], [-0.02, 3.52, 28.28], [-10.08, 0.27, 28.58], [-12.23, 2.1, 28.58], [-4.46, 1.18, 43.28], [-4.47, 3.56, 43.29], [-6.48, 2.37, 42.2], [-9.14, 2.37, 42.19], [-7.81, 4.74, 42.24], [-10.15, 4.75, 41.22], [-5.47, 4.74, 41.22], [-7.82, 3.56, 39.8], [-7.82, 1.18, 39.8], [-5.54, 2.37, 39.81], [-10.09, 2.37, 39.8], [-5.45, 4.74, 38.41], [-10.18, 4.75, 38.41], [-7.81, 4.75, 37.5], [-9.14, 2.37, 37.38], [-6.49, 2.37, 37.38], [-4.47, 3.56, 36.35], [-4.47, 1.19, 36.35], [-6.48, -0.0, 35.33], [-9.14, 0.0, 35.33], [-7.81, 2.37, 35.22], [-10.18, 2.38, 34.25], [-5.46, 2.37, 34.25], [-7.79, 1.18, 32.9], [-7.79, 3.53, 32.91], [-5.52, 0.01, 32.87], [-10.06, 0.01, 32.91], [-5.49, 2.38, 31.45], [-10.15, 2.4, 31.56], [-7.82, 2.37, 30.36], [-9.1, 0.0, 30.62], [-6.51, 4.74, 30.54], [-11.15, 3.56, 43.28], [-11.16, 1.18, 43.29], [-13.18, 4.74, 42.2], [-2.44, 4.74, 42.19], [-1.12, 2.37, 42.24], [-3.46, 2.37, 41.22], [-12.17, 2.37, 41.22], [-1.12, 1.19, 39.8], [-1.12, 3.55, 39.8], [-12.23, 4.74, 39.81], [-3.4, 4.75, 39.8], [-12.14, 2.37, 38.41], [-3.49, 2.37, 38.41], [-1.12, 2.37, 37.5], [-2.44, 4.75, 37.38], [-13.19, 4.75, 37.38], [-11.16, 1.19, 36.35], [-11.16, 3.56, 36.35], [-13.18, 2.37, 35.33], [-2.45, 2.37, 35.33], [-1.12, 0.0, 35.22], [-3.48, 4.75, 34.25], [-12.14, 4.74, 34.25], [-1.14, 3.59, 32.91], [-1.14, 1.2, 32.9], [-12.26, 2.36, 32.92], [-3.41, 2.36, 32.88], [-12.17, 4.72, 31.56], [-3.45, 4.74, 31.45], [-1.11, 4.75, 30.36], [-2.43, 2.38, 30.54], [-13.21, 2.37, 30.62]], "largest_force_eV_per_A": 0.058}, "run_times": ["structure search with the learned potential PET-MAD and D3 (208 atoms): 448 s on 16 vCPUs (AMD EPYC).", "r²SCAN+rVV10 potentials and edges of a bulk crystal in our DFT code (24 atoms): 7 s on 16 vCPUs (AMD EPYC).", "HSE06 band edges of a bulk crystal in our DFT code (24 atoms): 12 s on 60 vCPUs (AMD EPYC).", "r²SCAN+rVV10 relaxation of a slab in our DFT code, 7 runs (64 to 208 atoms): 82 to 1,369 s each on 16 vCPUs (Intel Xeon).", "r²SCAN+rVV10 single point of a slab in our DFT code, 3 runs (208 atoms): 281 to 424 s each on 60 vCPUs (AMD EPYC, Intel Xeon).", "r²SCAN+rVV10 single point of a slab in our DFT code, 4 runs (64 to 144 atoms): 98 to 392 s each on 16 vCPUs (Intel Xeon)."]}